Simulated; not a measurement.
{"material": "Pnma Pt₂Ge₃(100) on P4/nmm NaMgAs(101)", "family": "metals on semiconductors and insulators", "design": {"substrate": "NaMgAs", "film": "Pt2Ge3", "fit": 1}, "method": "One abrupt interface between two stoichiometric slabs in vacuum, at 0 K, with the film strained to the substrate. Indices are on the axes of each space group's standard setting. Each crystal was relaxed beforehand in r²SCAN+rVV10 in VASP. The learned potential PET-MAD ranked its faces and endings, and with D3 chose the arrangement, and but for magnetic metals and some other magnets set the film's thinning and inner displacements and each slab's far face, which DFT holds as they are. r²SCAN+rVV10 in our DFT code (PAW, 480 eV, dipole correction) relaxed up to 6 Å on each side of the interface, and the same atoms of each slab alone, for up to three pairs of endings. The values are those of the pair with the highest work of separation less the cost of its two cuts, which is the potential's less what the bare slabs gain in DFT. Band edges are those of the unstrained bulk crystals in HSE06, plus any spin–orbit shift from r²SCAN in VASP, lined up by the atoms' potentials in each slab's middle, and followed to the interface along any field there.", "check_against_measurements": {"summary": "The barriers were compared with published measurements on 249 pairs, whatever face was measured and with a pair's two barriers related by its measured gap, and were 0.45 eV off for electrons and 0.53 for holes (root mean square), with the largest misses on wide gaps. Their differences between two substrates under one metal beat predicting none, though for electrons only narrowly without the gaps of over 5 eV, but those between two metals on one substrate didn't: they were 0.44 eV off against 0.38, though 70% of those measured at 0.2 eV or more had the right sign. The works were compared with those of 62 pairs, mostly from liquid drops on ceramics or glass and then raised by 28% (the median by which the solid metals' calculated surface energies exceed their liquids' measured surface tensions), and were 0.76 J/m² too high on average, most of all on nitrides, SiC and diamond, and their differences were worse than predicting none (1.04 against 0.54 J/m²). The dipole is unchecked. Where two metals' barriers were calculated to differ by 0.65 eV or more, the measured difference was typically a third of that, so a ranking of metals is the calculation's, and may not hold in real contacts. The 25 electron barriers that were calculated at 0.6 eV or less, with 1.5 eV or more for holes, were 0.5 eV too low on average. About a fifth of the library was added after this comparison: most of its magnets, ordered alloys and semimetals, every crystal of over 24 atoms, and those with Pr, Nd or a noble gas. Eleven electron barriers with those metals, seven of them Cr's, were then 0.77 eV off, or 0.43 without Cr on BN, which was 2.2 eV too low. Three more were stopped unfinished.", "properties": {"electron barrier": {"bar": "missed, with an error in a change of substrate of 0.63 eV, against a bar of 0.40 and 1.31 for predicting no change", "least_change_taken_as_resolved": "0.65 eV"}, "hole barrier": {"bar": "missed, with an error in a change of substrate of 0.80 eV, against a bar of 0.40 and 1.71 for predicting no change", "least_change_taken_as_resolved": "0.8 eV"}}, "failed": {"a barrier's change between two metals on one substrate": "an error of 0.44 eV, against a bar of 0.40 and 0.38 for predicting no change", "work of separation": "an error in a change of 1.04 J/m², against a bar of 0.45 and 0.54 for predicting no change"}}, "known_limit": "Against measurements of liquid metals on crystals with a gap, this method's works of separation did worse than predicting no change. They are those of ideal, clean faces, and can be many times the measured ones, above all on diamond, SiC and nitrides.", "warnings": ["Nothing tests how far the two crystals would react in time, or whether this interface could be grown. Other faces, endings or oxygen contents can give very different values."], "caution": "Some of these results are doubtful; see the notes after them.", "substrate": {"formula": "NaMgAs", "space_group": "P4/nmm", "lattice_lengths_A": [4.365, 4.365, 7.084], "face": "(101)", "cells_in_the_ending": 1, "outer_planes_before_relaxing": "Na, Mg at 0.5 Å, As₂ at 1.4 Å, Mg at 2.4 Å", "on_the_relaxed_bare_face": "each element's outermost atom lies at a depth of 0.0 Å for Na, 0.2 Å for Mg and 0.8 Å for As", "hse06_gap_eV": 1.76, "r2scan_rvv10_gap_without_spin_orbit_coupling_eV": 1.73, "spin_orbit_coupling_included": true, "bare_ionisation_energy_eV": 3.65, "bare_electron_affinity_eV": 1.9}, "film": {"formula": "Pt2Ge3", "space_group": "Pnma", "lattice_lengths_A": [16.372, 3.434, 6.205], "face": "(100)", "cells_in_the_ending": 1, "outer_planes_before_relaxing": "Pt, Ge at 1.0 Å, Ge at 1.6 Å, Pt at 2.6 Å", "on_the_relaxed_bare_face": "each element's outermost atom lies at a depth of 0.0 Å for Pt and 0.4 Å for Ge", "note": "The lattice lengths are the unstrained crystal's, and the bare levels the strained film's.", "bare_work_function_eV": 4.68}, "fit": "5 cells of Pt₂Ge₃(100) on 3 of NaMgAs(101), with [021] along [1-1-1], in 109.0 Å² and 190 atoms; the film is strained by +2.2% and +0.1% in the plane and −0.8% along its normal", "values": {"electron_barrier_eV": 0.81, "hole_barrier_eV": 0.94, "work_of_separation_J_per_m2": 1.23, "shortest_distance_across_A": 2.49, "interface_dipole_eV": 1.98}, "standard_errors": {}, "definitions": {"electron_barrier_eV": "The substrate's conduction edge less the Fermi level.", "hole_barrier_eV": "The Fermi level less the substrate's valence edge.", "work_of_separation_J_per_m2": "The energy to part the interface into two relaxed slabs, with the film still strained.", "shortest_distance_across_A": "The shortest distance between an atom of the substrate and one of the film.", "interface_dipole_eV": "How far joining raises the film's levels against the substrate's, from where a common vacuum level puts them."}, "search": ["the learned potential PET-MAD, with D3's dispersion, relaxed 32 placings of 2 pairs of endings, and has a work of separation of 1.29 J/m² for this one", "NaMgAs ends, before relaxing and in one cell of its face, in Na, Mg at 0.5 Å, As₂ at 1.4 Å, Mg at 2.4 Å", "Pt₂Ge₃ ends, before relaxing and in one cell of its face, in Pt, Ge at 1.0 Å, Ge at 1.6 Å, Pt at 2.6 Å"], "other_endings": ["in the same DFT with Pt₂Ge₃ ending in Ge, Ge at 0.7 Å, Pt₂ at 1.8 Å, Ge at 3.0 Å, which ranks 0.51 J/m² behind: electron barrier 1.22 eV, hole barrier 0.53 eV, dipole +1.69 eV and work of separation 0.73 J/m², with a bare work function of 4.81 eV for Pt₂Ge₃ and Ge–As nearest across (its joined cell's furthest atom, of As, moved 0.68 Å)"], "bonding": "shortest distance across 2.49 Å (Pt–As, the film's atom first); contacts within 1.17 times their covalent radii and 0.7 Å of both atoms' shortest: Pt–As 4.6 per nm² at 2.49–2.61 Å, Pt–Mg 7.3 per nm² at 2.62–3.04 Å, Ge–Mg 2.8 per nm² at 2.72–3.00 Å, Ge–Na 4.6 per nm² at 2.82–3.28 Å, Pt–Na 3.7 per nm² at 2.83–3.22 Å", "structure": {"cell_A": [[4.365, 8.321, 0.0], [-8.731, 8.321, 0.0], [0.0, 0.0, 48.0]], "symbols": "Na Mg As As Mg Na Na Mg As As Mg Na Na Mg As As Mg Na Na Mg As As Mg Na Na Mg As As Mg Na Na Mg As As Mg Na Na Mg As As Mg Na Na Mg As As Mg Na Na Mg As As Mg Na Na Mg As As Mg Na Na Mg As As Mg Na Na Mg As As Mg Na Na Mg As As Mg Na Na Mg As As Mg Na Na Mg As As Mg Na Ge Ge Pt Pt Ge Ge Pt Ge Ge Pt Ge Ge Pt Pt Ge Ge Pt Ge Ge Pt Ge Ge Pt Pt Ge Ge Pt Ge Ge Pt Ge Ge Pt Pt Ge Ge Pt Ge Ge Pt Ge Ge Pt Pt Ge Ge Pt Ge Ge Pt Ge Ge Pt Pt Ge Ge Pt Ge Ge Pt Ge Ge Pt Pt Ge Ge Pt Ge Ge Pt Ge Ge Pt Pt Ge Ge Pt Ge Ge Pt Ge Ge Pt Pt Ge Ge Pt Ge Ge Pt Ge Ge Pt Pt Ge Ge Pt Ge Ge Pt", "substrate_atoms": 90, "positions_from_the_learned_potential_A": [[-4.37, 12.56, 7.38], [-4.36, 15.82, 7.61], [-2.18, 14.51, 8.16], [-4.36, 9.94, 8.6], [-2.18, 8.66, 9.34], [-2.18, 12.01, 9.92], [-4.36, 14.78, 10.79], [-4.36, 9.75, 11.24], [-2.18, 8.46, 12.05], [-4.37, 12.23, 12.27], [-2.18, 10.92, 13.08], [-2.18, 14.26, 13.58], [-4.37, 8.71, 14.43], [-4.37, 12.06, 14.93], [-2.18, 10.75, 15.74], [-4.37, 14.52, 15.98], [-2.18, 13.21, 16.79], [-6.55, 8.23, 17.29], [-4.37, 11.0, 18.15], [-4.37, 14.35, 18.65], [-2.18, 13.04, 19.45], [-4.35, 8.5, 19.67], [-6.52, 7.2, 20.4], [-2.07, 10.47, 20.99], [-4.32, 13.16, 21.48], [-4.35, 8.3, 22.36], [-6.53, 6.96, 23.01], [-4.5, 10.83, 23.13], [-2.35, 9.75, 24.21], [-3.99, 13.59, 24.45], [-0.0, 4.24, 7.38], [0.0, 7.5, 7.61], [2.19, 6.19, 8.16], [0.0, 1.61, 8.6], [-6.55, 8.66, 9.34], [-6.55, 12.01, 9.92], [0.0, 6.46, 10.79], [0.0, 1.43, 11.24], [-6.55, 8.46, 12.05], [0.0, 3.91, 12.27], [-6.55, 10.92, 13.08], [2.18, 5.94, 13.58], [0.0, 0.39, 14.43], [-0.0, 3.74, 14.93], [-6.55, 10.75, 15.74], [-0.0, 6.2, 15.98], [2.18, 4.89, 16.79], [2.18, 8.23, 17.29], [-0.0, 2.68, 18.15], [-0.0, 6.03, 18.65], [2.17, 4.69, 19.46], [-0.03, 0.16, 19.75], [2.14, 7.14, 20.5], [-6.51, 10.4, 20.82], [-0.23, 4.92, 21.78], [-4.35, 16.55, 22.38], [2.34, 6.7, 23.13], [-0.19, 2.21, 23.65], [-6.53, 9.45, 24.29], [1.93, 4.0, 23.83], [-4.37, 4.24, 7.38], [-4.36, 7.5, 7.61], [-2.18, 6.19, 8.16], [0.0, 9.94, 8.6], [2.18, 8.66, 9.34], [-2.18, 3.69, 9.92], [-4.36, 6.46, 10.79], [0.0, 9.75, 11.24], [2.18, 8.46, 12.05], [0.0, 12.23, 12.27], [-2.18, 2.6, 13.08], [-2.18, 5.94, 13.58], [-0.0, 8.71, 14.43], [0.0, 12.06, 14.93], [-2.18, 2.43, 15.74], [-4.37, 6.2, 15.98], [-2.18, 4.89, 16.79], [-2.18, 8.23, 17.29], [-0.0, 11.0, 18.15], [-4.37, 6.03, 18.65], [-2.18, 4.71, 19.47], [0.02, 8.48, 19.83], [-2.17, 7.18, 20.57], [2.04, 10.48, 21.07], [-4.44, 5.06, 22.09], [0.05, 8.13, 22.77], [-2.26, 7.03, 23.2], [0.02, 10.81, 23.38], [2.7, 8.75, 24.9], [-2.15, 4.31, 24.52], [-3.55, 8.16, 40.62], [-0.13, 7.31, 39.96], [-2.43, 6.68, 38.9], [0.85, 9.35, 38.78], [-1.36, 8.75, 37.72], [2.0, 7.88, 37.02], [-1.8, 6.85, 36.05], [0.44, 7.46, 35.1], [-3.05, 8.3, 34.47], [0.82, 9.33, 33.5], [-1.49, 8.68, 32.55], [2.15, 7.9, 31.87], [-1.74, 6.84, 30.84], [0.23, 9.23, 30.63], [-3.65, 8.05, 29.53], [-0.03, 7.31, 29.02], [-2.29, 6.51, 27.95], [1.37, 7.96, 27.14], [-1.81, 8.47, 26.63], [0.17, 9.3, 25.46], [-4.42, 11.49, 40.62], [-1.01, 10.64, 39.96], [-3.3, 10.01, 38.9], [-4.39, 4.36, 38.78], [-2.23, 12.08, 37.72], [1.13, 11.21, 37.02], [-2.67, 10.18, 36.05], [-0.44, 10.79, 35.1], [-3.93, 11.63, 34.47], [-4.42, 4.34, 33.5], [-2.36, 12.01, 32.55], [1.27, 11.23, 31.87], [-2.61, 10.16, 30.84], [-0.64, 12.48, 30.63], [-4.52, 11.44, 29.64], [-0.89, 10.65, 28.92], [-3.23, 9.99, 27.97], [0.72, 11.11, 27.04], [-2.59, 11.93, 26.55], [-0.58, 12.32, 25.36], [-5.29, 14.82, 40.62], [-1.88, 13.97, 39.96], [-4.17, 13.34, 38.9], [-5.27, 7.68, 38.78], [-3.1, 15.41, 37.72], [-4.11, 6.22, 37.02], [-3.55, 13.51, 36.05], [-5.67, 5.8, 35.1], [-4.8, 14.96, 34.47], [-5.29, 7.67, 33.5], [-3.23, 15.34, 32.55], [-3.96, 6.24, 31.87], [-3.49, 13.49, 30.84], [-5.88, 7.49, 30.59], [3.36, 6.52, 29.47], [-1.72, 13.95, 28.91], [-4.1, 13.28, 27.94], [-4.52, 5.88, 26.93], [-3.64, 15.35, 26.72], [-5.97, 7.16, 25.44], [2.56, 9.83, 40.62], [-7.12, 8.98, 39.96], [3.68, 8.35, 38.9], [-6.14, 11.01, 38.78], [0.39, 2.09, 37.72], [-4.98, 9.55, 37.02], [-0.05, 0.19, 36.05], [-6.55, 9.13, 35.1], [-1.31, 1.64, 34.47], [-6.17, 11.0, 33.5], [0.26, 2.02, 32.55], [-4.84, 9.56, 31.87], [0.01, 0.18, 30.84], [-6.75, 10.84, 30.59], [2.47, 9.83, 29.62], [-7.02, 9.02, 28.91], [3.7, 8.69, 27.79], [-5.41, 9.02, 26.99], [0.28, 2.29, 26.31], [-4.7, 10.97, 25.67], [-2.67, 4.83, 40.62], [0.74, 3.98, 39.96], [-1.56, 3.35, 38.9], [1.72, 6.02, 38.78], [-0.48, 5.42, 37.72], [-5.86, 12.87, 37.02], [-0.93, 3.52, 36.05], [1.31, 4.13, 35.1], [-2.18, 4.97, 34.47], [1.69, 6.01, 33.5], [-0.61, 5.35, 32.55], [-5.71, 12.89, 31.87], [-0.87, 3.51, 30.84], [1.15, 5.84, 30.62], [-2.77, 4.72, 29.63], [0.94, 4.04, 28.89], [-1.38, 3.39, 27.89], [-6.32, 12.66, 26.79], [-0.53, 5.39, 26.65], [1.35, 6.21, 25.44]], "relaxed_positions_A": [[-4.37, 12.56, 7.38], [-4.36, 15.82, 7.61], [-2.18, 14.51, 8.16], [-4.36, 9.94, 8.6], [-2.18, 8.66, 9.34], [-2.18, 12.01, 9.92], [-4.36, 14.78, 10.79], [-4.36, 9.75, 11.24], [-2.18, 8.46, 12.05], [-4.37, 12.23, 12.27], [-2.18, 10.92, 13.08], [-2.18, 14.26, 13.58], [-4.37, 8.71, 14.43], [-4.37, 12.06, 14.93], [-2.18, 10.75, 15.74], [-4.37, 14.52, 15.98], [-2.18, 13.21, 16.79], [-6.55, 8.23, 17.29], [-4.37, 11.0, 18.15], [-4.37, 14.35, 18.65], [-2.18, 13.03, 19.44], [-4.36, 8.49, 19.65], [-6.52, 7.18, 20.45], [-2.06, 10.46, 20.99], [-4.34, 13.16, 21.52], [-4.34, 8.25, 22.36], [-6.49, 6.9, 23.08], [-4.5, 10.79, 23.11], [-2.32, 9.6, 24.18], [-3.92, 13.46, 24.5], [-0.0, 4.24, 7.38], [0.0, 7.5, 7.61], [2.19, 6.19, 8.16], [0.0, 1.61, 8.6], [-6.55, 8.66, 9.34], [-6.55, 12.01, 9.92], [0.0, 6.46, 10.79], [0.0, 1.43, 11.24], [-6.55, 8.46, 12.05], [0.0, 3.91, 12.27], [-6.55, 10.92, 13.08], [2.18, 5.94, 13.58], [0.0, 0.39, 14.43], [0.0, 3.74, 14.93], [-6.55, 10.75, 15.74], [0.0, 6.2, 15.98], [2.18, 4.89, 16.79], [2.18, 8.23, 17.29], [0.0, 2.68, 18.15], [0.0, 6.03, 18.65], [2.17, 4.7, 19.45], [-0.03, 0.15, 19.81], [2.13, 7.13, 20.55], [-6.56, 10.42, 20.89], [-0.18, 4.92, 21.87], [-4.35, 16.51, 22.47], [2.31, 6.7, 23.19], [-0.13, 2.19, 23.77], [-6.51, 9.38, 24.3], [1.99, 3.99, 24.08], [-4.37, 4.24, 7.38], [-4.36, 7.5, 7.61], [-2.18, 6.19, 8.16], [0.0, 9.94, 8.6], [2.18, 8.66, 9.34], [-2.18, 3.69, 9.92], [-4.36, 6.46, 10.79], [0.0, 9.75, 11.24], [2.18, 8.46, 12.05], [0.0, 12.23, 12.27], [-2.18, 2.6, 13.08], [-2.18, 5.94, 13.58], [0.0, 8.71, 14.43], [0.0, 12.06, 14.93], [-2.18, 2.43, 15.74], [-4.37, 6.2, 15.98], [-2.18, 4.89, 16.79], [-2.18, 8.23, 17.29], [0.0, 11.0, 18.15], [-4.37, 6.03, 18.65], [-2.18, 4.7, 19.46], [0.03, 8.48, 19.81], [-2.15, 7.18, 20.56], [2.04, 10.46, 21.1], [-4.42, 5.02, 22.06], [0.08, 8.16, 22.84], [-2.23, 6.99, 23.17], [-0.07, 10.85, 23.5], [2.75, 8.76, 25.05], [-2.2, 4.16, 24.46], [-3.58, 8.26, 40.73], [-0.16, 7.4, 40.07], [-2.46, 6.77, 39.0], [0.81, 9.44, 38.88], [-1.39, 8.84, 37.83], [1.97, 7.97, 37.13], [-1.83, 6.94, 36.15], [0.41, 7.55, 35.2], [-3.08, 8.39, 34.58], [0.79, 9.43, 33.6], [-1.52, 8.77, 32.65], [2.12, 7.99, 31.98], [-1.77, 6.93, 30.94], [0.18, 9.32, 30.74], [-3.69, 8.14, 29.68], [-0.07, 7.41, 29.11], [-2.3, 6.63, 28.07], [1.4, 8.02, 27.29], [-1.84, 8.54, 26.65], [0.21, 9.36, 25.6], [-4.45, 11.58, 40.73], [-1.04, 10.73, 40.07], [-3.33, 10.1, 39.0], [-4.42, 4.45, 38.88], [-2.26, 12.17, 37.83], [1.1, 11.3, 37.13], [-2.7, 10.27, 36.15], [-0.47, 10.88, 35.2], [-3.96, 11.72, 34.58], [-4.45, 4.43, 33.6], [-2.39, 12.1, 32.65], [1.24, 11.32, 31.98], [-2.64, 10.26, 30.94], [-0.67, 12.56, 30.75], [-4.56, 11.53, 29.72], [-0.91, 10.75, 28.99], [-3.25, 10.03, 28.1], [0.75, 11.19, 27.12], [-2.67, 11.97, 26.65], [-0.6, 12.41, 25.51], [-5.33, 14.91, 40.73], [-1.91, 14.06, 40.07], [-4.21, 13.43, 39.0], [-5.3, 7.78, 38.88], [-3.13, 15.5, 37.83], [-4.14, 6.31, 37.13], [-3.58, 13.6, 36.15], [-5.71, 5.89, 35.2], [-4.83, 15.05, 34.58], [-5.32, 7.76, 33.6], [-3.26, 15.43, 32.65], [-4.0, 6.33, 31.98], [-3.52, 13.58, 30.94], [-5.93, 7.57, 30.72], [3.33, 6.61, 29.64], [-1.75, 14.03, 29.02], [-4.1, 13.41, 28.06], [-4.5, 5.95, 27.07], [-3.79, 15.4, 26.66], [-5.99, 7.14, 25.56], [2.53, 9.92, 40.73], [-7.15, 9.07, 40.07], [3.65, 8.44, 39.0], [-6.17, 11.1, 38.88], [0.36, 2.19, 37.83], [-5.01, 9.64, 37.13], [-0.08, 0.28, 36.15], [-6.58, 9.22, 35.2], [-1.34, 1.74, 34.58], [-6.2, 11.09, 33.6], [0.23, 2.11, 32.65], [-4.87, 9.66, 31.98], [-0.03, 0.27, 30.94], [-6.78, 10.92, 30.71], [2.43, 9.92, 29.74], [-7.04, 9.1, 29.02], [3.72, 8.76, 27.93], [-5.44, 9.02, 27.08], [0.33, 2.38, 26.53], [-4.39, 10.6, 25.59], [-2.71, 4.93, 40.73], [0.71, 4.08, 40.07], [-1.59, 3.44, 39.0], [1.69, 6.11, 38.88], [-0.52, 5.51, 37.83], [-5.89, 12.97, 37.13], [-0.96, 3.61, 36.15], [1.28, 4.23, 35.2], [-2.21, 5.06, 34.58], [1.66, 6.1, 33.6], [-0.65, 5.44, 32.65], [-5.74, 12.98, 31.98], [-0.9, 3.6, 30.94], [1.1, 5.93, 30.75], [-2.81, 4.83, 29.72], [0.89, 4.15, 29.0], [-1.37, 3.52, 27.99], [-6.33, 12.89, 26.99], [-0.74, 5.5, 26.46], [1.38, 6.31, 25.58]], "largest_force_eV_per_A": 0.053}, "notes_on_the_results": {"warnings": ["The joined cell has rearranged, moving an atom of Na in NaMgAs by 1.9 Å and an atom of Pt in Pt₂Ge₃ by 2.4 Å, and another search could end elsewhere.", "Alone, the slab of Pt₂Ge₃ has rearranged, moving an atom of Pt by 1.8 Å. Its bare levels are that slab's, and the work is measured against it."]}, "run_times": ["structure search with the learned potential PET-MAD and D3 (190 atoms): 411 s on 16 vCPUs (AMD EPYC).", "r²SCAN+rVV10 potentials and edges of a bulk crystal in our DFT code (6 atoms): 4 s on 16 vCPUs (AMD EPYC).", "HSE06 band edges of a bulk crystal in our DFT code (6 atoms): 12 s on 16 vCPUs (AMD EPYC).", "r²SCAN+rVV10 relaxation of a slab in our DFT code, 5 runs (90 to 190 atoms): 58 to 1,541 s each on 16 vCPUs (AMD EPYC).", "r²SCAN+rVV10 single point of a slab in our DFT code, 2 runs (190 atoms): 443 to 511 s each on 60 vCPUs (Intel Xeon).", "r²SCAN+rVV10 single point of a slab in our DFT code, 3 runs (90 to 100 atoms): 143 to 338 s each on 16 vCPUs (AMD EPYC, Intel Xeon)."]}